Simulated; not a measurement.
{"series": "Interstitials diffusing along the coincidence interface of B20 CoSi(001) with TiN(001)", "what_changes": "the moving element", "about": "These values are gathered from the members' own records, and the series may have further members that aren't given here. A pair of members is compared in the methods that have both. The methods disagree on it if two put it in opposite orders, each by more than any stated margin, and it's otherwise too close to tell if one is within that margin. Signs are counted likewise. A percentage is null where the mean size is within the margin. Agreement between methods doesn't show that they're right.", "quantities": [{"quantity": "migration barrier in the easiest direction, in eV", "methods_and_checks": ["r²SCAN forms and saddles in the DFT code, from a learned potential's search, with the other methods as single points on those structures, scaled to their own lattices. They're at 0 K, with one defect in a small periodic cell. Each migration barrier counts from the lowest state in its own cell, so an interface that binds the mover can have a higher one than the crystal and still carry more. A migration barrier leaves out the cost of forming the defect. Antisites weren't sought beside a guest, while one of the host's own defects stands for any small group that was found with that atom less or more. Guests weren't tried inside the liner or cap. This sort missed its lab check, of activation energies along wires' interfaces. Differences between liners or caps were off by 0.39 eV, or 128% of their measured size. Real liners and caps are often amorphous, and ours are crystals."], "members": [{"member": "O as an interstitial", "note": "For O as an interstitial, at the interface: in r²SCAN, the cell without the defect is magnetic, which may be an artefact. For O as an interstitial, at the interface: the final single point at its lowest form is magnetic, which lowers it by 0.28 eV in r²SCAN, and it wasn't relaxed in that state. For O as an interstitial, at the interface: the final single point at its highest point along [010] is magnetic, which lowers it by 0.12 eV in r²SCAN, and it wasn't relaxed in that state. In PBEsol, no value that counts from the lowest state at the interface is given. Another form or spin state lies over 0.05 eV below r²SCAN's lowest there, in that method. r²SCAN gives CoSi moments here that are probably that functional's error, and which have moved its values at such interfaces by up to about 30%. So the other methods are the better guide.", "r²SCAN": 1.49, "RPBE": 1.14}, {"member": "the Si interstitial", "note": "In the perfect crystal its lowest form is Si on Co and what that has displaced, which in r²SCAN is 0.55 eV under the lowest listed one with no antisite. For the Si interstitial, at the interface: in r²SCAN, the cell without the defect is magnetic, which may be an artefact. For the Si interstitial, at the interface: the final single point at its lowest form is magnetic, which lowers it by 0.08 eV in r²SCAN, and it wasn't relaxed in that state. For the Si interstitial, at the interface: the final single point at its highest point along [010] is magnetic, which lowers it by 0.06 eV in r²SCAN, and it wasn't relaxed in that state. r²SCAN gives CoSi moments here that are probably that functional's error, and which have moved its values at such interfaces by up to about 30%. So the other methods are the better guide.", "r²SCAN": 2.06, "PBEsol": 1.55, "RPBE": 1.59}, {"member": "the Co interstitial", "note": "For the Co interstitial, at the interface: its route along [100] passes a form with an atom on another element's site, and such routes weren't sought systematically. For the Co interstitial, at the interface: in r²SCAN, the cell without the defect is magnetic, which may be an artefact. For the Co interstitial, at the interface: the final single point at its lowest form is magnetic, which lowers it by 0.16 eV in r²SCAN, and it wasn't relaxed in that state. For the Co interstitial, at the interface: the final single point at its highest point along [100] is magnetic, which lowers it by 0.06 eV in r²SCAN, and it wasn't relaxed in that state. r²SCAN gives CoSi moments here that are probably that functional's error, and which have moved its values at such interfaces by up to about 30%. So the other methods are the better guide.", "r²SCAN": 1.87, "PBEsol": 1.39, "RPBE": 1.43}], "agreement": {"margin": 0.05, "all methods": {"on_each_member's_sign": {"agree": 3, "disagree": 0}, "on_each_pair's_order": {"agree": 3, "disagree": 0}}, "RPBE against r²SCAN": {"on_each_member's_sign": {"agree": 3, "disagree": 0}, "on_each_pair's_order": {"agree": 3, "disagree": 0}, "mean_difference": -0.42, "mean_absolute_difference_as_percent_of_the_mean_size": 23.2, "mean_absolute_difference_in_changes_between_members_as_percent_of_their_mean_size": 21.1}, "PBEsol against r²SCAN": {"on_each_member's_sign": {"agree": 2, "disagree": 0}, "on_each_pair's_order": {"agree": 1, "disagree": 0}, "mean_difference": -0.495, "mean_absolute_difference_as_percent_of_the_mean_size": 25.2, "mean_absolute_difference_in_changes_between_members_as_percent_of_their_mean_size": 15.8}}}, {"quantity": "segregation energy of the lowest state, in eV (negative where it's bound)", "methods_and_checks": [{"for": ["O as an interstitial"], "about": "r²SCAN forms and saddles in the DFT code, from a learned potential's search, with the other methods as single points on those structures, scaled to their own lattices. They're at 0 K, with one defect in a small periodic cell. Each migration barrier counts from the lowest state in its own cell, so an interface that binds the mover can have a higher one than the crystal and still carry more. A migration barrier leaves out the cost of forming the defect. Antisites weren't sought beside a guest, while one of the host's own defects stands for any small group that was found with that atom less or more. Guests weren't tried inside the liner or cap. This sort missed its lab check, of activation energies along wires' interfaces. Differences between liners or caps were off by 0.39 eV, or 128% of their measured size. Real liners and caps are often amorphous, and ours are crystals."}, {"for": ["the Si interstitial", "the Co interstitial"], "about": "r²SCAN forms and saddles in the DFT code, from a learned potential's search, with the other methods as single points on those structures, scaled to their own lattices. They're at 0 K, with one defect in a small periodic cell. Each migration barrier counts from the lowest state in its own cell, so an interface that binds the mover can have a higher one than the crystal and still carry more. A migration barrier leaves out the cost of forming the defect. Antisites weren't sought beside a guest, while one of the host's own defects stands for any small group that was found with that atom less or more. Guests weren't tried inside the liner or cap. This sort missed its lab check, of activation energies along wires' interfaces. Differences between liners or caps were off by 0.39 eV, or 128% of their measured size. Real liners and caps are often amorphous, and ours are crystals. The perfect crystal's energy, from which a segregation energy counts, is corrected to a cell of 432 sites, by r²SCAN's change there, in every method. "}], "members": [{"member": "O as an interstitial", "note": "For O as an interstitial, at the interface: in r²SCAN, the cell without the defect is magnetic, which may be an artefact. For O as an interstitial, at the interface: the final single point at its lowest form is magnetic, which lowers it by 0.28 eV in r²SCAN, and it wasn't relaxed in that state. For O as an interstitial, at the interface: the final single point at its highest point along [010] is magnetic, which lowers it by 0.12 eV in r²SCAN, and it wasn't relaxed in that state. For O as an interstitial, in the perfect crystal: the final single point at its lowest form is magnetic, which lowers it by 0.09 eV in r²SCAN, and it wasn't relaxed in that state. In PBEsol, no value that counts from the lowest state at the interface is given. Another form or spin state lies over 0.05 eV below r²SCAN's lowest there, in that method. r²SCAN gives CoSi moments here that are probably that functional's error, and which have moved its values at such interfaces by up to about 30%. So the other methods are the better guide.", "r²SCAN": -3.59, "RPBE": -3.33}, {"member": "the Si interstitial", "note": "In the perfect crystal its lowest form is Si on Co and what that has displaced, which in r²SCAN is 0.55 eV under the lowest listed one with no antisite. For the Si interstitial, at the interface: in r²SCAN, the cell without the defect is magnetic, which may be an artefact. For the Si interstitial, at the interface: the final single point at its lowest form is magnetic, which lowers it by 0.08 eV in r²SCAN, and it wasn't relaxed in that state. For the Si interstitial, at the interface: the final single point at its highest point along [010] is magnetic, which lowers it by 0.06 eV in r²SCAN, and it wasn't relaxed in that state. For the Si interstitial, in the perfect crystal: its lowest form has an atom on another element's site, and might come apart. r²SCAN gives CoSi moments here that are probably that functional's error, and which have moved its values at such interfaces by up to about 30%. So the other methods are the better guide.", "r²SCAN": -4.59, "PBEsol": -4.63, "RPBE": -4.23}, {"member": "the Co interstitial", "note": "For the Co interstitial, at the interface: its route along [100] passes a form with an atom on another element's site, and such routes weren't sought systematically. For the Co interstitial, at the interface: in r²SCAN, the cell without the defect is magnetic, which may be an artefact. For the Co interstitial, at the interface: the final single point at its lowest form is magnetic, which lowers it by 0.16 eV in r²SCAN, and it wasn't relaxed in that state. For the Co interstitial, at the interface: the final single point at its highest point along [100] is magnetic, which lowers it by 0.06 eV in r²SCAN, and it wasn't relaxed in that state. For the Co interstitial, in the perfect crystal: the final single point at its lowest form is magnetic, which lowers it by 0.38 eV in r²SCAN, 0.07 eV in PBEsol and 0.11 eV in RPBE, and it wasn't relaxed in that state. For the Co interstitial, in the perfect crystal: the final single point at its highest point in any direction is magnetic, which lowers it by 0.29 eV in r²SCAN and 0.08 eV in RPBE, and it wasn't relaxed in that state. r²SCAN gives CoSi moments here that are probably that functional's error, and which have moved its values at such interfaces by up to about 30%. So the other methods are the better guide. In the perfect crystal's larger cell, r²SCAN's final single point has forces of up to 0.58 eV/Å, so that form may lie somewhat lower.", "r²SCAN": -4.26, "PBEsol": -4.61, "RPBE": -4.11}], "agreement": {"margin": 0.05, "all methods": {"on_each_member's_sign": {"agree": 3, "disagree": 0}, "on_each_pair's_order": {"agree": 2, "disagree": 0, "too_close_to_tell": 1}}, "RPBE against r²SCAN": {"on_each_member's_sign": {"agree": 3, "disagree": 0}, "on_each_pair's_order": {"agree": 3, "disagree": 0}, "mean_difference": 0.257, "mean_absolute_difference_as_percent_of_the_mean_size": 6.2, "mean_absolute_difference_in_changes_between_members_as_percent_of_their_mean_size": 21.0}, "PBEsol against r²SCAN": {"on_each_member's_sign": {"agree": 2, "disagree": 0}, "on_each_pair's_order": {"agree": 0, "disagree": 0, "too_close_to_tell": 1}, "mean_difference": -0.195, "mean_absolute_difference_as_percent_of_the_mean_size": 4.4, "mean_absolute_difference_in_changes_between_members_as_percent_of_their_mean_size": 93.9}}}, {"quantity": "migration barrier in the easiest direction less the perfect crystal's, in eV", "methods_and_checks": ["r²SCAN forms and saddles in the DFT code, from a learned potential's search, with the other methods as single points on those structures, scaled to their own lattices. They're at 0 K, with one defect in a small periodic cell. Each migration barrier counts from the lowest state in its own cell, so an interface that binds the mover can have a higher one than the crystal and still carry more. A migration barrier leaves out the cost of forming the defect. Antisites weren't sought beside a guest, while one of the host's own defects stands for any small group that was found with that atom less or more. Guests weren't tried inside the liner or cap. This sort missed its lab check, of activation energies along wires' interfaces. Differences between liners or caps were off by 0.39 eV, or 128% of their measured size. Real liners and caps are often amorphous, and ours are crystals."], "members": [{"member": "O as an interstitial", "note": "For O as an interstitial, at the interface: in r²SCAN, the cell without the defect is magnetic, which may be an artefact. For O as an interstitial, at the interface: the final single point at its lowest form is magnetic, which lowers it by 0.28 eV in r²SCAN, and it wasn't relaxed in that state. For O as an interstitial, at the interface: the final single point at its highest point along [010] is magnetic, which lowers it by 0.12 eV in r²SCAN, and it wasn't relaxed in that state. For O as an interstitial, in the perfect crystal: the final single point at its lowest form is magnetic, which lowers it by 0.09 eV in r²SCAN, and it wasn't relaxed in that state. In PBEsol, no value that counts from the lowest state at the interface is given. Another form or spin state lies over 0.05 eV below r²SCAN's lowest there, in that method. r²SCAN gives CoSi moments here that are probably that functional's error, and which have moved its values at such interfaces by up to about 30%. So the other methods are the better guide.", "r²SCAN": 0.37, "RPBE": 0.21}, {"member": "the Si interstitial", "note": "In the perfect crystal its lowest form is Si on Co and what that has displaced, which in r²SCAN is 0.55 eV under the lowest listed one with no antisite. For the Si interstitial, at the interface: in r²SCAN, the cell without the defect is magnetic, which may be an artefact. For the Si interstitial, at the interface: the final single point at its lowest form is magnetic, which lowers it by 0.08 eV in r²SCAN, and it wasn't relaxed in that state. For the Si interstitial, at the interface: the final single point at its highest point along [010] is magnetic, which lowers it by 0.06 eV in r²SCAN, and it wasn't relaxed in that state. For the Si interstitial, in the perfect crystal: its lowest form has an atom on another element's site, and might come apart. r²SCAN gives CoSi moments here that are probably that functional's error, and which have moved its values at such interfaces by up to about 30%. So the other methods are the better guide.", "r²SCAN": 1.26, "PBEsol": 0.79, "RPBE": 0.9}, {"member": "the Co interstitial", "note": "For the Co interstitial, at the interface: its route along [100] passes a form with an atom on another element's site, and such routes weren't sought systematically. For the Co interstitial, at the interface: in r²SCAN, the cell without the defect is magnetic, which may be an artefact. For the Co interstitial, at the interface: the final single point at its lowest form is magnetic, which lowers it by 0.16 eV in r²SCAN, and it wasn't relaxed in that state. For the Co interstitial, at the interface: the final single point at its highest point along [100] is magnetic, which lowers it by 0.06 eV in r²SCAN, and it wasn't relaxed in that state. For the Co interstitial, in the perfect crystal: the final single point at its lowest form is magnetic, which lowers it by 0.38 eV in r²SCAN, 0.07 eV in PBEsol and 0.11 eV in RPBE, and it wasn't relaxed in that state. For the Co interstitial, in the perfect crystal: the final single point at its highest point in any direction is magnetic, which lowers it by 0.29 eV in r²SCAN and 0.08 eV in RPBE, and it wasn't relaxed in that state. r²SCAN gives CoSi moments here that are probably that functional's error, and which have moved its values at such interfaces by up to about 30%. So the other methods are the better guide. In the perfect crystal's larger cell, r²SCAN's final single point has forces of up to 0.58 eV/Å, so that form may lie somewhat lower.", "r²SCAN": 0.47, "PBEsol": 0.1, "RPBE": 0.21}], "agreement": {"margin": 0.05, "all methods": {"on_each_member's_sign": {"agree": 3, "disagree": 0}, "on_each_pair's_order": {"agree": 2, "disagree": 0, "too_close_to_tell": 1}}, "RPBE against r²SCAN": {"on_each_member's_sign": {"agree": 3, "disagree": 0}, "on_each_pair's_order": {"agree": 2, "disagree": 0, "too_close_to_tell": 1}, "mean_difference": -0.26, "mean_absolute_difference_as_percent_of_the_mean_size": 37.1, "mean_absolute_difference_in_changes_between_members_as_percent_of_their_mean_size": 22.5}, "PBEsol against r²SCAN": {"on_each_member's_sign": {"agree": 2, "disagree": 0}, "on_each_pair's_order": {"agree": 1, "disagree": 0}, "mean_difference": -0.42, "mean_absolute_difference_as_percent_of_the_mean_size": 48.6, "mean_absolute_difference_in_changes_between_members_as_percent_of_their_mean_size": 12.7}}}, {"quantity": "activation energy of that mover's dilute flux in the easiest direction less the perfect crystal's, in eV (with the segregation energy counted)", "methods_and_checks": [{"for": ["O as an interstitial"], "about": "r²SCAN forms and saddles in the DFT code, from a learned potential's search, with the other methods as single points on those structures, scaled to their own lattices. They're at 0 K, with one defect in a small periodic cell. Each migration barrier counts from the lowest state in its own cell, so an interface that binds the mover can have a higher one than the crystal and still carry more. A migration barrier leaves out the cost of forming the defect. Antisites weren't sought beside a guest, while one of the host's own defects stands for any small group that was found with that atom less or more. Guests weren't tried inside the liner or cap. This sort missed its lab check, of activation energies along wires' interfaces. Differences between liners or caps were off by 0.39 eV, or 128% of their measured size. Real liners and caps are often amorphous, and ours are crystals."}, {"for": ["the Si interstitial", "the Co interstitial"], "about": "r²SCAN forms and saddles in the DFT code, from a learned potential's search, with the other methods as single points on those structures, scaled to their own lattices. They're at 0 K, with one defect in a small periodic cell. Each migration barrier counts from the lowest state in its own cell, so an interface that binds the mover can have a higher one than the crystal and still carry more. A migration barrier leaves out the cost of forming the defect. Antisites weren't sought beside a guest, while one of the host's own defects stands for any small group that was found with that atom less or more. Guests weren't tried inside the liner or cap. This sort missed its lab check, of activation energies along wires' interfaces. Differences between liners or caps were off by 0.39 eV, or 128% of their measured size. Real liners and caps are often amorphous, and ours are crystals. The perfect crystal's energy, from which a segregation energy counts, is corrected to a cell of 432 sites, by r²SCAN's change there, in every method. "}], "members": [{"member": "O as an interstitial", "note": "For O as an interstitial, at the interface: in r²SCAN, the cell without the defect is magnetic, which may be an artefact. For O as an interstitial, at the interface: the final single point at its lowest form is magnetic, which lowers it by 0.28 eV in r²SCAN, and it wasn't relaxed in that state. For O as an interstitial, at the interface: the final single point at its highest point along [010] is magnetic, which lowers it by 0.12 eV in r²SCAN, and it wasn't relaxed in that state. For O as an interstitial, in the perfect crystal: the final single point at its lowest form is magnetic, which lowers it by 0.09 eV in r²SCAN, and it wasn't relaxed in that state. In PBEsol, no value that counts from the lowest state at the interface is given. Another form or spin state lies over 0.05 eV below r²SCAN's lowest there, in that method. r²SCAN gives CoSi moments here that are probably that functional's error, and which have moved its values at such interfaces by up to about 30%. So the other methods are the better guide.", "r²SCAN": -3.21, "RPBE": -3.12}, {"member": "the Si interstitial", "note": "In the perfect crystal its lowest form is Si on Co and what that has displaced, which in r²SCAN is 0.55 eV under the lowest listed one with no antisite. For the Si interstitial, at the interface: in r²SCAN, the cell without the defect is magnetic, which may be an artefact. For the Si interstitial, at the interface: the final single point at its lowest form is magnetic, which lowers it by 0.08 eV in r²SCAN, and it wasn't relaxed in that state. For the Si interstitial, at the interface: the final single point at its highest point along [010] is magnetic, which lowers it by 0.06 eV in r²SCAN, and it wasn't relaxed in that state. For the Si interstitial, in the perfect crystal: its lowest form has an atom on another element's site, and might come apart. r²SCAN gives CoSi moments here that are probably that functional's error, and which have moved its values at such interfaces by up to about 30%. So the other methods are the better guide.", "r²SCAN": -3.33, "PBEsol": -3.84, "RPBE": -3.34}, {"member": "the Co interstitial", "note": "For the Co interstitial, at the interface: its route along [100] passes a form with an atom on another element's site, and such routes weren't sought systematically. For the Co interstitial, at the interface: in r²SCAN, the cell without the defect is magnetic, which may be an artefact. For the Co interstitial, at the interface: the final single point at its lowest form is magnetic, which lowers it by 0.16 eV in r²SCAN, and it wasn't relaxed in that state. For the Co interstitial, at the interface: the final single point at its highest point along [100] is magnetic, which lowers it by 0.06 eV in r²SCAN, and it wasn't relaxed in that state. For the Co interstitial, in the perfect crystal: the final single point at its lowest form is magnetic, which lowers it by 0.38 eV in r²SCAN, 0.07 eV in PBEsol and 0.11 eV in RPBE, and it wasn't relaxed in that state. For the Co interstitial, in the perfect crystal: the final single point at its highest point in any direction is magnetic, which lowers it by 0.29 eV in r²SCAN and 0.08 eV in RPBE, and it wasn't relaxed in that state. r²SCAN gives CoSi moments here that are probably that functional's error, and which have moved its values at such interfaces by up to about 30%. So the other methods are the better guide. In the perfect crystal's larger cell, r²SCAN's final single point has forces of up to 0.58 eV/Å, so that form may lie somewhat lower.", "r²SCAN": -3.78, "PBEsol": -4.51, "RPBE": -3.9}], "agreement": {"margin": 0.05, "all methods": {"on_each_member's_sign": {"agree": 3, "disagree": 0}, "on_each_pair's_order": {"agree": 3, "disagree": 0}}, "RPBE against r²SCAN": {"on_each_member's_sign": {"agree": 3, "disagree": 0}, "on_each_pair's_order": {"agree": 3, "disagree": 0}, "mean_difference": -0.0133, "mean_absolute_difference_as_percent_of_the_mean_size": 2.1, "mean_absolute_difference_in_changes_between_members_as_percent_of_their_mean_size": 36.8}, "PBEsol against r²SCAN": {"on_each_member's_sign": {"agree": 2, "disagree": 0}, "on_each_pair's_order": {"agree": 1, "disagree": 0}, "mean_difference": -0.62, "mean_absolute_difference_as_percent_of_the_mean_size": 17.4, "mean_absolute_difference_in_changes_between_members_as_percent_of_their_mean_size": 48.9}}}]}